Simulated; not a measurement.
{"series": "Cu clusters on α-cristobalite SiO₂(101) with 4.9 single silanols per nm²", "what_changes": "the number of atoms", "about": "These values are gathered from the members' own records, and the series may have further members that aren't given here. A pair of members is compared in the methods that have both. The methods disagree on it if two put it in opposite orders, each by more than any stated margin, and it's otherwise too close to tell if one is within that margin. Signs are counted likewise. A percentage is null where the mean size is within the margin. Agreement between methods doesn't show that they're right.", "quantities": [{"quantity": "heaped less flat, for the whole cluster (positive if flat is lower), in eV", "methods_and_checks": ["Slab DFT in our DFT code, on the lowest flat and heaped clusters that a search with learned potentials and DFT found. Each semilocal method relaxed those, and any hybrid's or VASP's values are single points. A positive binding is a gain. One that breaks or much stretches a bond of the slab counts as reacted, and is used only where no other was found, or where most clusters react. A cluster is heaped if an atom sits on top of others, or stands over 1.2 Å above one and clearly further from the slab, so an upright one counts. Any other is called flat, and can be tilted, puckered or even three-dimensional. Either may be a saddle. This method missed our own marks against measurements. In r²SCAN+rVV10, dimers' binding on metals had a median error of 47% (0.09 eV; always guessing the measured median gives 34%), too strong in 6 of 14, with the right sign in 10 of 11 changes over 0.1 eV. Lone atoms' binding, nearly all on metals, had a median error of 26% (0.53 eV; always guessing the measured median gives 15%), too strong in 21 of 26, with the right sign in 48 of 62 changes over 0.1 eV. Whether the flat cluster of six is the lower gave the observed wetting in 50 of 59 pairs, and wrongly said 'wets' in 9 and 'does not wet' in 0, while guessing that metals alone are wetted gets 50. No nitride, silica or passivated face was among these. The search can miss a form's lowest cluster, and the slab, its mesh or a sheet's cell can be too small. A search of twice the effort from another seed, on 25 random pairs whose surface mostly stays intact, ended over 0.1 eV lower for 8 of 129 structures and as much higher for 1 (by at most 1.2 eV, or 11% of that one's binding against free atoms). It found 6 forms that the first hadn't, and missed 3. With a denser mesh (and a metal one layer thicker) or a wider sheet, the binding per atom of 12 clusters of four against free atoms moved by at most 0.09 eV (2%). Heaped less flat moved by at most 0.11 eV (10% of its mean size), but for one case whose new search missed the lowest heap, by 2.0 eV."], "members": [{"member": "2 atoms", "note": "Its own record lists doubts.", "r²SCAN+rVV10": -0.02, "PBEsol": -0.09, "rev-vdW-DF2": -0.07, "HSE06+D3(BJ)": -0.02}, {"member": "3 atoms", "note": "Its own record lists doubts.", "r²SCAN+rVV10": 0.19, "PBEsol": 0.12, "rev-vdW-DF2": 0.16}, {"member": "4 atoms", "note": "Its flat form's atoms differ in height by 1.1 Å, so that form isn't a level layer. Its own record lists doubts.", "r²SCAN+rVV10": 0.03, "PBEsol": 0.06, "rev-vdW-DF2": 0.06, "HSE06+D3(BJ)": -0.01}, {"member": "5 atoms", "note": "Its flat form's atoms differ in height by 1.0 Å, so that form isn't a level layer. Its own record lists doubts.", "r²SCAN+rVV10": 0.03, "PBEsol": 0.13, "rev-vdW-DF2": 0.04}, {"member": "6 atoms", "note": "Its flat form's atoms differ in height by 1.1 Å, so that form isn't a level layer. Its own record lists doubts.", "r²SCAN+rVV10": -0.37, "HSE06+D3(BJ)": -0.26}], "agreement": {"margin": 0.05, "all methods": {"on_each_member's_sign": {"agree": 2, "disagree": 0, "too_close_to_tell": 3}, "on_each_pair's_order": {"agree": 4, "disagree": 0, "too_close_to_tell": 4}}, "PBEsol against r²SCAN+rVV10": {"on_each_member's_sign": {"agree": 1, "disagree": 0, "too_close_to_tell": 3}, "on_each_pair's_order": {"agree": 2, "disagree": 0, "too_close_to_tell": 4}, "mean_difference": -0.0025, "mean_absolute_difference_as_percent_of_the_mean_size": 100.0, "mean_absolute_difference_in_changes_between_members_as_percent_of_their_mean_size": 96.8}, "rev-vdW-DF2 against r²SCAN+rVV10": {"on_each_member's_sign": {"agree": 1, "disagree": 0, "too_close_to_tell": 3}, "on_each_pair's_order": {"agree": 3, "disagree": 0, "too_close_to_tell": 3}, "mean_difference": -0.01, "mean_absolute_difference_as_percent_of_the_mean_size": 44.4, "mean_absolute_difference_in_changes_between_members_as_percent_of_their_mean_size": 44.4}, "HSE06+D3(BJ) against r²SCAN+rVV10": {"on_each_member's_sign": {"agree": 1, "disagree": 0, "too_close_to_tell": 2}, "on_each_pair's_order": {"agree": 2, "disagree": 0, "too_close_to_tell": 1}, "mean_difference": 0.0233, "mean_absolute_difference_as_percent_of_the_mean_size": 35.7, "mean_absolute_difference_in_changes_between_members_as_percent_of_their_mean_size": 37.5}}}, {"quantity": "binding of the last atom, against a lone adatom, in eV", "methods_and_checks": ["Slab DFT in our DFT code, on the lowest flat and heaped clusters that a search with learned potentials and DFT found. Each semilocal method relaxed those, and any hybrid's or VASP's values are single points. A positive binding is a gain. One that breaks or much stretches a bond of the slab counts as reacted, and is used only where no other was found, or where most clusters react. A cluster is heaped if an atom sits on top of others, or stands over 1.2 Å above one and clearly further from the slab, so an upright one counts. Any other is called flat, and can be tilted, puckered or even three-dimensional. Either may be a saddle. This method missed our own marks against measurements. In r²SCAN+rVV10, dimers' binding on metals had a median error of 47% (0.09 eV; always guessing the measured median gives 34%), too strong in 6 of 14, with the right sign in 10 of 11 changes over 0.1 eV. Lone atoms' binding, nearly all on metals, had a median error of 26% (0.53 eV; always guessing the measured median gives 15%), too strong in 21 of 26, with the right sign in 48 of 62 changes over 0.1 eV. Whether the flat cluster of six is the lower gave the observed wetting in 50 of 59 pairs, and wrongly said 'wets' in 9 and 'does not wet' in 0, while guessing that metals alone are wetted gets 50. No nitride, silica or passivated face was among these. The search can miss a form's lowest cluster, and the slab, its mesh or a sheet's cell can be too small. A search of twice the effort from another seed, on 25 random pairs whose surface mostly stays intact, ended over 0.1 eV lower for 8 of 129 structures and as much higher for 1 (by at most 1.2 eV, or 11% of that one's binding against free atoms). It found 6 forms that the first hadn't, and missed 3. With a denser mesh (and a metal one layer thicker) or a wider sheet, the binding per atom of 12 clusters of four against free atoms moved by at most 0.09 eV (2%). Heaped less flat moved by at most 0.11 eV (10% of its mean size), but for one case whose new search missed the lowest heap, by 2.0 eV."], "members": [{"member": "2 atoms", "note": "Its own record lists doubts.", "r²SCAN+rVV10": 2.17, "PBEsol": 2.45, "rev-vdW-DF2": 2.33, "HSE06+D3(BJ)": 2.15}, {"member": "3 atoms", "note": "Its own record lists doubts.", "r²SCAN+rVV10": 1.32, "PBEsol": 1.22, "rev-vdW-DF2": 1.07}, {"member": "4 atoms", "note": "Its flat form's atoms differ in height by 1.1 Å, so that form isn't a level layer. Its own record lists doubts.", "r²SCAN+rVV10": 2.0, "PBEsol": 2.21, "rev-vdW-DF2": 2.08}, {"member": "5 atoms", "note": "Its flat form's atoms differ in height by 1.0 Å, so that form isn't a level layer. Its own record lists doubts.", "r²SCAN+rVV10": 1.77, "PBEsol": 1.83, "rev-vdW-DF2": 1.66}, {"member": "6 atoms", "note": "Its flat form's atoms differ in height by 1.1 Å, so that form isn't a level layer. Its own record lists doubts.", "r²SCAN+rVV10": 2.69, "PBEsol": 2.82, "rev-vdW-DF2": 2.52}], "agreement": {"margin": 0.05, "all methods": {"on_each_member's_sign": {"agree": 5, "disagree": 0}, "on_each_pair's_order": {"agree": 10, "disagree": 0}}, "PBEsol against r²SCAN+rVV10": {"on_each_member's_sign": {"agree": 5, "disagree": 0}, "on_each_pair's_order": {"agree": 10, "disagree": 0}, "mean_difference": 0.116, "mean_absolute_difference_as_percent_of_the_mean_size": 7.8, "mean_absolute_difference_in_changes_between_members_as_percent_of_their_mean_size": 29.0}, "rev-vdW-DF2 against r²SCAN+rVV10": {"on_each_member's_sign": {"agree": 5, "disagree": 0}, "on_each_pair's_order": {"agree": 10, "disagree": 0}, "mean_difference": -0.058, "mean_absolute_difference_as_percent_of_the_mean_size": 7.7, "mean_absolute_difference_in_changes_between_members_as_percent_of_their_mean_size": 34.1}}}, {"quantity": "energy per atom over the bulk metal, in eV", "methods_and_checks": ["Slab DFT in our DFT code, on the lowest flat and heaped clusters that a search with learned potentials and DFT found. Each semilocal method relaxed those, and any hybrid's or VASP's values are single points. A positive binding is a gain. One that breaks or much stretches a bond of the slab counts as reacted, and is used only where no other was found, or where most clusters react. A cluster is heaped if an atom sits on top of others, or stands over 1.2 Å above one and clearly further from the slab, so an upright one counts. Any other is called flat, and can be tilted, puckered or even three-dimensional. Either may be a saddle. This method missed our own marks against measurements. In r²SCAN+rVV10, dimers' binding on metals had a median error of 47% (0.09 eV; always guessing the measured median gives 34%), too strong in 6 of 14, with the right sign in 10 of 11 changes over 0.1 eV. Lone atoms' binding, nearly all on metals, had a median error of 26% (0.53 eV; always guessing the measured median gives 15%), too strong in 21 of 26, with the right sign in 48 of 62 changes over 0.1 eV. Whether the flat cluster of six is the lower gave the observed wetting in 50 of 59 pairs, and wrongly said 'wets' in 9 and 'does not wet' in 0, while guessing that metals alone are wetted gets 50. No nitride, silica or passivated face was among these. The search can miss a form's lowest cluster, and the slab, its mesh or a sheet's cell can be too small. A search of twice the effort from another seed, on 25 random pairs whose surface mostly stays intact, ended over 0.1 eV lower for 8 of 129 structures and as much higher for 1 (by at most 1.2 eV, or 11% of that one's binding against free atoms). It found 6 forms that the first hadn't, and missed 3. With a denser mesh (and a metal one layer thicker) or a wider sheet, the binding per atom of 12 clusters of four against free atoms moved by at most 0.09 eV (2%). Heaped less flat moved by at most 0.11 eV (10% of its mean size), but for one case whose new search missed the lowest heap, by 2.0 eV."], "members": [{"member": "2 atoms", "note": "Its own record lists doubts.", "r²SCAN+rVV10": 2.31, "PBEsol": 2.22, "rev-vdW-DF2": 1.95}, {"member": "3 atoms", "note": "Its own record lists doubts.", "r²SCAN+rVV10": 2.23, "PBEsol": 2.22, "rev-vdW-DF2": 1.98}, {"member": "4 atoms", "note": "Its flat form's atoms differ in height by 1.1 Å, so that form isn't a level layer. Its own record lists doubts.", "r²SCAN+rVV10": 2.02, "PBEsol": 1.97, "rev-vdW-DF2": 1.74}, {"member": "5 atoms", "note": "Its flat form's atoms differ in height by 1.0 Å, so that form isn't a level layer. Its own record lists doubts.", "r²SCAN+rVV10": 1.94, "PBEsol": 1.9, "rev-vdW-DF2": 1.68}, {"member": "6 atoms", "note": "Its flat form's atoms differ in height by 1.1 Å, so that form isn't a level layer. Its own record lists doubts.", "r²SCAN+rVV10": 1.74, "PBEsol": 1.69, "rev-vdW-DF2": 1.5}], "agreement": {"margin": 0.04, "all methods": {"on_each_member's_sign": {"agree": 5, "disagree": 0}, "on_each_pair's_order": {"agree": 9, "disagree": 0, "too_close_to_tell": 1}}, "PBEsol against r²SCAN+rVV10": {"on_each_member's_sign": {"agree": 5, "disagree": 0}, "on_each_pair's_order": {"agree": 9, "disagree": 0, "too_close_to_tell": 1}, "mean_difference": -0.048, "mean_absolute_difference_as_percent_of_the_mean_size": 2.3, "mean_absolute_difference_in_changes_between_members_as_percent_of_their_mean_size": 11.9}, "rev-vdW-DF2 against r²SCAN+rVV10": {"on_each_member's_sign": {"agree": 5, "disagree": 0}, "on_each_pair's_order": {"agree": 9, "disagree": 0, "too_close_to_tell": 1}, "mean_difference": -0.278, "mean_absolute_difference_as_percent_of_the_mean_size": 13.6, "mean_absolute_difference_in_changes_between_members_as_percent_of_their_mean_size": 18.9}}}]}